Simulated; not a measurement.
{"formula": "Ag6SiO4(SeO4)", "space_group": "I4_1/amd", "property": "phonon spectrum", "method": {"name": "harmonic phonons by finite displacements in r²SCAN", "program": "The DFT code for the forces and phonopy 4.13 for the interpolation, with our own scripts for the force constants and sums", "known_error": "In our tests on crystals that r²SCAN makes metals without moments, the entropy at 298 K was typically 2% from the measured one and at worst 13% too low (13 crystals), the highest optical frequency at Γ, without any longitudinal shift, typically 4% and at worst 14% (14), and the zone's boundary wasn't tested."}, "notes": ["The force constants are from frozen waves at 4 distinct wavevectors, on a superlattice that is at least 14 Å across. The softest waves were calculated again with more k-points.", "The electrons are smeared by 0.15 eV, which weakens any anomaly that comes from the Fermi surface.", "The sums over the modes are given whether or not the crystal survives to each temperature, and leave out anharmonicity, thermal expansion and the electrons' part.", "The k-points can move a metal's low modes far: in our tests a denser mesh raised one by half in one metal, and made a large imaginary one real in another.", "An instability that the Fermi surface causes between the calculated wavevectors could be missed, as could a weak one to a uniform strain.", "The Debye temperature is that of a Debye spectrum with the same mean frequency, and can lie far from the usual one, which rests on the sound waves.", "The dispersion's lines are in the reciprocal axes of the conventional cell, and run from Γ up to the wave that doubles the primitive cell. A point with * is interpolated, which is least sure for the lowest branches, and can make a real mode imaginary. Only the lowest and the highest modes are listed, and … stands for the rest.", "Wavevectors q are in the reciprocal axes of the conventional cell.", "The remaining notes are on the crystal's structure and ground state.", "r²SCAN puts Cu's and Ag's filled d levels too high, so such a compound's gap is typically 0.8 to 1.5 eV too narrow, and can close."], "caution": "Some of these results are doubtful; see the notes after them.", "structure": {"origin_choice": 2, "cell": {"a": 7.024, "c": 18.122}, "sites": [["Ag", "8e", 0, 0.25, 0.111], ["Ag", "16f", 0.2022, 0, 0], ["Si", "4a", 0, 0.75, 0.125], ["Se", "4b", 0, 0.25, 0.375], ["O", "16h", 0, 0.057, 0.4268], ["O", "16h", 0, 0.0577, 0.8231]], "relaxed_in": "r²SCAN", "starting_structure": "a guess, made by putting other elements into another crystal's structure, and relaxing or resizing it with learned potentials"}, "values": {"has_imaginary_modes": false, "highest_frequency_cm-1": 893, "optical_frequencies_at_gamma_cm-1": [41, 51, 51, 60, 60, 61, 61, 63, 63, 65, 65, 66, 69, 69, 75, 77, 78, 80, 84, 84, 88, 92, 93, 95, 95, 105, 110, 112, 114, 114, 122, 127, 127, 143, 143, 144, 144, 144, 157, 157, 159, 160, 169, 171, 171, 194, 194, 198, 198, 240, 244, 302, 302, 302, 302, 307, 329, 333, 346, 355, 367, 383, 391, 393, 393, 393, 393, 396, 405, 412, 441, 468, 468, 496, 496, 501, 501, 792, 797, 822, 830, 831, 836, 837, 837, 843, 843, 853, 853, 859, 859, 862, 893], "frequencies_at_zone_boundary_cm-1": {"q = (0, 0, 1)": [33, 33, 38, 38, 48, 48, 54, 54, 63, 63, 63, 63, 64, 64, 71, 71, 72, 72, 72, 72, 81, 81, 86, 86, 89, 89, 99, 99, 108, 108, 122, 122, 124, 124, 126, 126, 143, 143, 143, 143, 148, 148, 157, 157, 163, 163, 174, 174, 199, 199, 201, 201, 256, 256, 279, 279, 283, 283, 332, 332, 338, 338, 359, 359, 388, 388, 389, 389, 398, 398, 407, 407, 448, 448, 460, 460, 489, 489, 507, 507, 794, 794, 824, 824, 836, 836, 838, 838, 841, 841, 853, 853, 861, 861, 886, 886], "q = (1/2, 0, 1/2)": [39, 43, 47, 48, 49, 53, 54, 55, 59, 60, 61, 63, 67, 70, 73, 75, 78, 78, 79, 82, 84, 86, 86, 90, 92, 93, 96, 96, 109, 112, 115, 115, 120, 123, 125, 128, 136, 138, 140, 142, 142, 150, 155, 168, 169, 175, 180, 184, 190, 196, 199, 203, 248, 257, 267, 274, 302, 321, 324, 335, 338, 338, 361, 364, 387, 388, 389, 390, 391, 393, 408, 410, 425, 446, 455, 461, 494, 503, 504, 508, 794, 796, 822, 826, 833, 834, 838, 843, 847, 848, 854, 859, 859, 866, 874, 876], "q = (1/2, 1/2, 0)": [47, 47, 55, 55, 55, 55, 57, 57, 64, 64, 64, 64, 71, 71, 72, 72, 78, 78, 81, 81, 84, 84, 86, 86, 89, 89, 96, 96, 106, 106, 109, 109, 111, 111, 119, 119, 127, 127, 129, 129, 141, 141, 154, 154, 156, 156, 189, 189, 213, 213, 215, 215, 259, 259, 288, 288, 303, 303, 335, 335, 336, 336, 363, 363, 388, 388, 393, 393, 394, 394, 400, 400, 436, 436, 450, 450, 504, 504, 505, 505, 794, 794, 824, 824, 833, 833, 836, 836, 841, 841, 857, 857, 871, 871, 874, 874]}, "dispersion_cm-1": {"(ζ, 0, 0)": {"ζ = 0": [0, 0, 0, 41, 51, 51, 60, 60, 61, 61, 63, 63, 65, 65, 66, 69, 69, 75, 77, 78, 80, 84, 84, "…", 843, 843, 853, 853, 859, 859, 862, 893], "ζ = 1/2*": [37, 43, 46, 48, 50, 51, 53, 57, 60, 61, 62, 62, 68, 69, 73, "…", 859, 859, 866, 873, 877], "ζ = 1": [33, 33, 38, 38, 48, 48, 54, 54, 63, 63, 63, 63, 64, 64, 71, 71, 72, 72, 72, 72, 81, 81, 86, 86, 89, 89, 99, 99, 108, 108, 122, 122, "…", 838, 838, 841, 841, 853, 853, 861, 861, 886, 886]}, "(ζ, ζ, 0)": {"ζ = 0": [0, 0, 0, 41, 51, 51, 60, 60, 61, 61, 63, 63, 65, 65, 66, 69, 69, 75, 77, 78, 80, 84, 84, "…", 843, 843, 853, 853, 859, 859, 862, 893], "ζ = 1/4*": [27, 34, 50, 50, 54, 55, 56, 57, 62, 62, 63, 63, 64, 66, 70, "…", 856, 856, 864, 873, 881], "ζ = 1/2": [47, 47, 55, 55, 55, 55, 57, 57, 64, 64, 64, 64, 71, 71, 72, 72, 77, 77, 81, 81, 84, 84, 87, 87, 89, 89, 96, 96, 106, 106, "…", 836, 836, 841, 841, 857, 857, 871, 871, 874, 874]}, "(0, 0, ζ)": {"ζ = 0": [0, 0, 0, 41, 51, 51, 60, 60, 61, 61, 63, 63, 65, 65, 66, 69, 69, 75, 77, 78, 80, 84, 84, "…", 843, 843, 853, 853, 859, 859, 862, 893], "ζ = 1/2*": [19, 19, 37, 43, 48, 48, 56, 56, 56, 61, 61, 63, 63, 68, 69, 70, 70, 75, 76, 78, 80, "…", 842, 842, 853, 853, 860, 860, 870, 893], "ζ = 1": [33, 33, 38, 38, 48, 48, 54, 54, 63, 63, 63, 63, 64, 64, 71, 71, 72, 72, 72, 72, 81, 81, 86, 86, 89, 89, 99, 99, 108, 108, 122, 122, "…", 838, 838, 841, 841, 853, 853, 861, 861, 886, 886]}}, "density_of_states": {"bin_width_cm-1": 50, "percent_of_modes": [4, 25, 15, 8, 3, 4, 6, 9, 4, 3, 3, 0, 0, 0, 0, 2, 8, 7]}, "mean_frequency_cm-1": 309, "mean_frequency_by_element_cm-1": {"Ag": 99, "Si": 535, "Se": 326, "O": 437}, "debye_temperature_of_the_mean_frequency_K": 593, "widest_gap_cm-1": 282, "branch_groups": [{"branches": 52, "range_cm-1": [0, 215], "kinetic_energy_percent": {"Ag": 66, "O": 24}}, {"branches": 12, "range_cm-1": [230, 367], "kinetic_energy_percent": {"O": 81}}, {"branches": 12, "range_cm-1": [383, 468], "kinetic_energy_percent": {"O": 85}}, {"branches": 4, "range_cm-1": [489, 510], "kinetic_energy_percent": {"O": 82, "Si": 15}}, {"branches": 2, "range_cm-1": [792, 797], "kinetic_energy_percent": {"O": 100}}, {"branches": 14, "range_cm-1": [822, 893], "kinetic_energy_percent": {"O": 73, "Si": 18}}], "zero_point_energy_meV_per_atom": 57.5, "vibrational_free_energy_meV_per_atom": {"50 K": 57, "100 K": 53, "200 K": 36, "298 K": 11, "600 K": -104, "1000 K": -312}, "vibrational_entropy_J_per_K_mol_atoms": {"50 K": 4.2, "100 K": 10.9, "200 K": 21.0, "298 K": 28.4, "600 K": 43.6, "1000 K": 55.8}, "isochoric_heat_capacity_J_per_K_mol_atoms": {"50 K": 7.0, "100 K": 12.1, "200 K": 17.2, "298 K": 19.9, "600 K": 23.2, "1000 K": 24.3}, "isochoric_specific_heat_at_298_K_J_per_g_K": 0.361, "mean_on_site_force_constant_N_per_m": {"Ag": 86, "Si": 616, "Se": 887, "O": 244}, "rms_displacement_along_one_axis_at_298_K_Å": {"Ag": 0.116, "Si": 0.086, "Se": 0.089, "O": 0.119}, "rms_displacement_along_one_axis_at_0_K_Å": {"Ag": 0.045, "Si": 0.044, "Se": 0.038, "O": 0.063}, "rms_displacement_by_axis_at_298_K_Å": {"Ag": {"c": 0.116, "perpendicular to c": 0.116}, "Si": {"c": 0.087, "perpendicular to c": 0.085}, "Se": {"c": 0.088, "perpendicular to c": 0.089}, "O": {"c": 0.122, "perpendicular to c": 0.118}}}, "ground_state": {"method": "r²SCAN", "program": "dft", "energy_above_hull_meV_per_atom": 0, "magnetic_order": "none"}, "notes_on_the_results": {"notes": ["The zone's boundary is listed only where a wave doubles the cell. The softest mode there has 74% of its kinetic energy on Ag and 17% on O, and moves the atoms mostly perpendicular to c.", "It's calculated as a metal, without LO–TO splitting, so if the real crystal has a gap, the top of each band of modes may be too low."]}, "run_times": {"this_property": ["r²SCAN single point, 77 runs: from 27 s (32 atoms, 128 k-points) to 8.4 min (64 atoms, 128 k-points) on 16 vCPUs (AMD EPYC), summing to 4.5 h.", "phonopy, phonon spectrum and thermal properties from given force constants (32 atoms): 3 s on 4 vCPUs (Intel Xeon).", "phonopy, phonon density of states from given force constants (32 atoms): 2 s on 4 vCPUs (Intel Xeon).", "phonopy, phonon dispersion from given force constants (32 atoms): 2 s on 4 vCPUs (Intel Xeon).", "Together these used 72 vCPU-hours."]}}